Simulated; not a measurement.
{"formula": "RaAlSi5O2N7", "space_group": "P1", "property": "Bader charges", "method": {"name": "r²SCAN, with Bader's analysis of the density", "program": "our DFT code", "known_error": "In our tests on over 100 crystals, our DFT code's and VASP's mean charges of an element differed by 0.01 e in the median, and by about 0.3 e at most, in perchlorates, where our DFT code's match a calculation with all the electrons."}, "notes": ["Sites are numbered by element in the order of the structure's list, and are given only where an element's atoms differ by 0.05 e or more.", "A Bader charge is not an oxidation state: in a salt it's usually smaller, and in an alloy it also counts how the atoms share the space.", "Our own script averages the atoms' charges, and gives any maximum of the density on a bond between two like atoms of a non-metal or metalloid to those atoms.", "The values leave out spin–orbit coupling.", "The remaining notes are on the crystal's structure and ground state.", "Nearly all the compounds of Ra from which the hull is built are copies of like elements' compounds, so a missing competing phase is likelier than usual.", "The gap in r²SCAN is typically 20 to 30% too narrow, by our tests."], "structure": {"cell": {"a": 4.906, "b": 6.788, "c": 6.842, "alpha": 74.27, "beta": 69.6, "gamma": 69.08}, "sites": [["Ra", "1a", 0, 0, 0], ["Al", "1a", 0.6393, 0.5159, 0.153], ["Si", "1a", 0.1379, 0.3196, 0.3404], ["Si", "1a", 0.3053, 0.8423, 0.4824], ["Si", "1a", 0.3211, 0.4484, 0.8602], ["Si", "1a", 0.6323, 0.1279, 0.5418], ["Si", "1a", 0.8088, 0.6413, 0.6639], ["O", "1a", 0.4378, 0.7595, 0.2537], ["O", "1a", 0.8899, 0.485, 0.4967], ["N", "1a", 0.0321, 0.085, 0.4559], ["N", "1a", 0.056, 0.4328, 0.1046], ["N", "1a", 0.1322, 0.6682, 0.6884], ["N", "1a", 0.457, 0.2097, 0.7773], ["N", "1a", 0.5028, 0.2871, 0.3276], ["N", "1a", 0.5885, 0.5396, 0.8933], ["N", "1a", 0.5891, 0.8788, 0.5536]], "relaxed_in": "r²SCAN", "starting_structure": "a guess, made by putting other elements into another crystal's structure, with its cell estimated from like compounds, by learned potentials and a fit to DFT's volumes"}, "values": {"mean_charges_e": {"Ra": 1.63, "Al": 2.53, "Si": 3.22, "O": -1.71, "N": -2.4}, "charges_of_unlike_sites_e": {"N1": -2.41, "N2": -2.42, "N3": -2.41, "N4": -2.33, "N5": -2.41, "N6": -2.42, "N7": -2.42}, "mean_basin_volumes_Å3": {"Ra": 29.2, "Al": 3.6, "Si": 3.1, "O": 15.5, "N": 16.7}}, "ground_state": {"method": "r²SCAN", "program": "our DFT code", "energy_above_hull_meV_per_atom": 0, "magnetic_order": "none"}, "run_times": {"this_property": ["Our DFT code, r²SCAN single point with Bader charges (16 atoms, 240 k-points): 36 s on 16 vCPUs (Intel Xeon)."]}}